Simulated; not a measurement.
{"material": "amorphous Al₇₃Si₁₇Sc₁₀ oxide", "family": "silicate, aluminate and oxynitride glasses", "design": {"Al": 73, "Mg": 0, "Sr": 0, "La": 0, "Y": 0, "Sc": 10, "Ta": 0, "Ti": 0, "nitrogen": 0}, "nominal_atomic_percent": {"Al": 28.24, "Si": 6.58, "Sc": 3.87, "O": 61.31}, "method": "One small cell of this glass, which a learned potential quenched from the melt. r²SCAN in the DFT code relaxed the atoms without spin, in a cell whose volume the potential had set, and HSE06 was run on the result. A gap lies between a cell's highest filled and lowest empty levels at Γ, so tail and defect states count. The formation energy is from the elements' crystals and O₂ and N₂ molecules, with no correction. The quench is many orders of magnitude faster than any real melt's, and the glass has no hydrogen or pores, so a deposited film may be denser or lighter. This composition may crystallise or unmix when it is really melted.", "check_against_measurements": "None of these values has been checked against measurements.", "atoms_in_the_cell": {"Al": 23, "O": 49, "Sc": 3, "Si": 5}, "shows_crystalline_order": false, "formation_energy_ev_per_atom": -3.156, "r2scan_gap_ev": 4.449, "hse06_gap_ev": 5.563, "relaxation": {"converged": true, "steps": 5, "energy_change_ev": -0.066, "largest_force_left_ev_per_angstrom": 0.055}, "structure_from_the_learned_potential": {"cubic_cell_side_angstrom": 9.858, "positions_angstrom": {"Al": [[5.766, 5.941, 7.442], [3.192, 9.278, 0.663], [9.467, 2.674, 0.109], [9.138, 0.008, 6.705], [7.846, 7.66, 2.657], [7.301, 7.54, 5.501], [5.329, 1.124, 2.777], [0.089, 9.379, 9.671], [9.707, 6.428, 0.961], [6.685, 3.24, 9.033], [1.633, 7.638, 6.166], [9.794, 5.245, 5.533], [6.805, 5.828, 0.363], [8.261, 0.56, 2.037], [9.109, 2.84, 7.007], [3.852, 3.674, 9.068], [4.57, 8.395, 7.34], [6.58, 0.795, 5.718], [9.005, 6.883, 7.977], [1.77, 1.62, 8.51], [7.405, 3.447, 2.245], [1.195, 5.07, 8.346], [3.807, 6.448, 0.025]], "O": [[1.79, 2.979, 2.473], [2.87, 7.57, 0.96], [1.866, 8.832, 3.472], [9.163, 3.376, 1.75], [3.189, 8.487, 6.213], [4.008, 7.263, 3.745], [3.899, 3.165, 0.832], [3.501, 2.069, 8.182], [0.016, 4.245, 4.092], [4.358, 2.499, 3.248], [2.812, 5.101, 9.121], [5.287, 0.285, 6.965], [4.215, 9.451, 9.001], [6.792, 7.065, 3.9], [5.247, 6.182, 1.074], [7.233, 6.274, 8.56], [5.921, 1.714, 9.158], [8.031, 6.299, 1.527], [9.45, 0.51, 3.342], [9.361, 7.72, 3.532], [0.494, 1.358, 7.353], [8.072, 1.436, 6.608], [0.149, 8.089, 0.901], [6.851, 4.074, 0.718], [9.124, 0.973, 0.502], [5.565, 0.219, 4.283], [6.781, 4.281, 3.622], [6.055, 2.478, 5.489], [9.148, 8.745, 8.177], [5.394, 4.292, 8.375], [1.161, 3.078, 9.301], [0.522, 9.041, 5.618], [8.648, 6.568, 6.219], [7.757, 9.204, 5.653], [5.916, 7.545, 6.553], [1.073, 6.78, 7.584], [8.381, 3.118, 8.66], [1.774, 0.205, 9.612], [0.553, 4.214, 6.918], [6.965, 1.764, 2.302], [7.297, 9.035, 1.833], [1.382, 6.36, 4.965], [5.774, 5.125, 5.821], [3.451, 4.94, 2.829], [4.099, 0.07, 2.023], [9.643, 5.671, 9.265], [0.913, 5.45, 1.945], [4.465, 6.895, 8.324], [8.188, 3.999, 5.921]], "Sc": [[3.802, 9.106, 4.196], [2.208, 6.726, 3.058], [5.266, 5.859, 3.253]], "Si": [[3.391, 3.371, 2.334], [0.574, 4.001, 2.653], [4.79, 0.978, 8.341], [0.316, 9.06, 3.944], [6.698, 3.908, 5.263]]}}, "structure_relaxed_by_dft": {"cubic_cell_side_angstrom": 9.858, "positions_angstrom": {"Al": [[5.772, 5.948, 7.432], [3.189, 9.274, 0.673], [9.476, 2.672, 0.101], [9.128, 0.007, 6.689], [7.834, 7.669, 2.656], [7.313, 7.546, 5.489], [5.335, 1.115, 2.781], [0.077, 9.375, 9.656], [9.7, 6.427, 0.964], [6.688, 3.248, 9.021], [1.636, 7.642, 6.164], [9.787, 5.237, 5.532], [6.8, 5.834, 0.364], [8.272, 0.562, 2.041], [9.117, 2.832, 6.995], [3.852, 3.669, 9.07], [4.586, 8.396, 7.327], [6.587, 0.796, 5.703], [9.009, 6.895, 7.973], [1.77, 1.61, 8.512], [7.402, 3.457, 2.246], [1.2, 5.092, 8.335], [3.811, 6.452, 0.016]], "O": [[1.802, 2.983, 2.472], [2.867, 7.568, 0.935], [1.86, 8.796, 3.471], [9.163, 3.379, 1.744], [3.192, 8.499, 6.207], [4.0, 7.277, 3.758], [3.906, 3.188, 0.836], [3.506, 2.057, 8.197], [0.006, 4.219, 4.097], [4.356, 2.487, 3.242], [2.825, 5.1, 9.091], [5.312, 0.275, 6.976], [4.219, 9.452, 9.005], [6.779, 7.067, 3.894], [5.241, 6.177, 1.076], [7.232, 6.27, 8.56], [5.928, 1.717, 9.156], [8.025, 6.3, 1.534], [9.466, 0.5, 3.338], [9.35, 7.718, 3.526], [0.497, 1.356, 7.354], [8.076, 1.438, 6.599], [0.108, 8.094, 0.895], [6.853, 4.071, 0.711], [9.129, 0.975, 0.5], [5.551, 0.199, 4.283], [6.767, 4.28, 3.624], [6.051, 2.476, 5.486], [9.138, 8.753, 8.164], [5.392, 4.29, 8.371], [1.181, 3.07, 9.313], [0.523, 9.035, 5.613], [8.657, 6.576, 6.217], [7.765, 9.212, 5.611], [5.933, 7.544, 6.55], [1.075, 6.804, 7.596], [8.388, 3.121, 8.65], [1.768, 0.196, 9.612], [0.56, 4.214, 6.917], [6.979, 1.77, 2.33], [7.287, 9.052, 1.85], [1.382, 6.343, 4.982], [5.778, 5.128, 5.812], [3.453, 4.943, 2.856], [4.088, 0.071, 2.033], [9.644, 5.668, 9.265], [0.904, 5.454, 1.969], [4.467, 6.9, 8.312], [8.179, 4.003, 5.932]], "Sc": [[3.782, 9.123, 4.188], [2.194, 6.712, 3.104], [5.255, 5.869, 3.298]], "Si": [[3.398, 3.384, 2.35], [0.569, 3.995, 2.658], [4.804, 0.968, 8.347], [0.312, 9.046, 3.941], [6.689, 3.901, 5.268]]}}, "run_times": ["a learned potential's quench at 7 K/ps in LAMMPS, 4 melts to a run, 4 runs (398 to 401 atoms): 3,491 to 3,526 s each on 4 vCPUs (AMD EPYC).", "a learned potential's quench of 6 small cells in LAMMPS (80 atoms): 229 s on 4 vCPUs (AMD EPYC).", "r²SCAN relaxation, 6 runs (80 to 83 atoms): 19 to 98 s each on 16 vCPUs (Intel Xeon).", "r²SCAN single point, 6 runs (80 to 83 atoms): 7 to 11 s each on 16 vCPUs (Intel Xeon).", "HSE06 single point, 6 runs (80 to 83 atoms): 16 to 26 s each on 16 vCPUs (Intel Xeon)."]}